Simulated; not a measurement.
{"series": "Adsorption of pyridine on hydroxylated Al₂O₃, beyond DFT", "what_changes": "its form and face", "about": "These values are gathered from the members' own records, and the series may have further members that aren't given here. A pair of members is compared in the methods that have both. The methods disagree on it if two put it in opposite orders, each by more than any stated margin, and it's otherwise too close to tell if one is within that margin. Signs are counted likewise. A percentage is null where the mean size is within the margin. Agreement between methods doesn't show that they're right.", "quantities": [{"quantity": "adsorption energy, in eV", "methods_and_checks": ["Plane-wave PAW DFT, with one adsorbate in a periodic slab's cell. A learned potential proposed the poses, r²SCAN+rVV10 relaxed the best, and the other functionals took its lowest structure, which they relaxed again on metals and left as it was elsewhere, so another form may be lower in them. Each value is for the lowest structure found in which the adsorbate stays whole, counted from the clean slab and the free adsorbate, and is negative for binding. A member that reacted in every start, or in effect in its lowest structure, is missing. Reactions weren't searched for and no barrier was calculated, so a member with no remark on a lower product may be only metastable too. Members can also differ in their cell, as each one's coverage shows, and unlike surfaces in their slab's thickness and in how fully they're ended. The methods beyond DFT are single points on r²SCAN+rVV10's structures. The RPA takes the whole slab and PBEsol's orbitals, and rSE adds renormalised single excitations. A CCSD(T)-corrected value is RPA+rSE's on the slab, or failing that r²SCAN+rVV10's, plus CCSD(T)'s difference from it on a capped cluster."], "members": [{"member": "hydroxylated α-Al₂O₃(0001), with 15.3 bridging OH per nm²", "note": "0.7 per nm²; hydrogen-bonded; in r²SCAN+rVV10 its class is unchecked against measurements; in RPA+rSE its class is unchecked against measurements", "RPA+rSE": -0.56, "RPA": -0.41, "r²SCAN+rVV10": -0.63, "rev-vdW-DF2": -0.57, "RPBE-D3": -0.64, "HSE06-D3": -0.7, "ωB97M-V": -0.64}, {"member": "amorphous Al₂O₃ with 7.2 OH per nm²", "note": "0.9 per nm²; N bonded to the surface's Al at 2.04 Å; counted from a metastable form of the clean slab; in r²SCAN+rVV10 its class is unchecked against measurements; in RPA+rSE its class is unchecked against measurements", "RPA+rSE": -1.45, "RPA": -1.28, "r²SCAN+rVV10": -1.46, "rev-vdW-DF2": -1.35, "RPBE-D3": -1.35, "HSE06-D3": -1.44, "ωB97M-V": -1.48}], "agreement": {"margin": 0.05, "all methods": {"on_each_member's_sign": {"agree": 2, "disagree": 0}, "on_each_pair's_order": {"agree": 1, "disagree": 0}}, "RPA against RPA+rSE": {"on_each_member's_sign": {"agree": 2, "disagree": 0}, "on_each_pair's_order": {"agree": 1, "disagree": 0}, "mean_difference": 0.16, "mean_absolute_difference_as_percent_of_the_mean_size": 15.9, "mean_absolute_difference_in_changes_between_members_as_percent_of_their_mean_size": 2.2}, "r²SCAN+rVV10 against RPA+rSE": {"on_each_member's_sign": {"agree": 2, "disagree": 0}, "on_each_pair's_order": {"agree": 1, "disagree": 0}, "mean_difference": -0.04, "mean_absolute_difference_as_percent_of_the_mean_size": 4.0, "mean_absolute_difference_in_changes_between_members_as_percent_of_their_mean_size": 6.7}, "rev-vdW-DF2 against RPA+rSE": {"on_each_member's_sign": {"agree": 2, "disagree": 0}, "on_each_pair's_order": {"agree": 1, "disagree": 0}, "mean_difference": 0.045, "mean_absolute_difference_as_percent_of_the_mean_size": 5.5, "mean_absolute_difference_in_changes_between_members_as_percent_of_their_mean_size": 12.4}, "RPBE-D3 against RPA+rSE": {"on_each_member's_sign": {"agree": 2, "disagree": 0}, "on_each_pair's_order": {"agree": 1, "disagree": 0}, "mean_difference": 0.01, "mean_absolute_difference_as_percent_of_the_mean_size": 9.0, "mean_absolute_difference_in_changes_between_members_as_percent_of_their_mean_size": 20.2}, "HSE06-D3 against RPA+rSE": {"on_each_member's_sign": {"agree": 2, "disagree": 0}, "on_each_pair's_order": {"agree": 1, "disagree": 0}, "mean_difference": -0.065, "mean_absolute_difference_as_percent_of_the_mean_size": 7.5, "mean_absolute_difference_in_changes_between_members_as_percent_of_their_mean_size": 16.9}, "ωB97M-V against RPA+rSE": {"on_each_member's_sign": {"agree": 2, "disagree": 0}, "on_each_pair's_order": {"agree": 1, "disagree": 0}, "mean_difference": -0.055, "mean_absolute_difference_as_percent_of_the_mean_size": 5.5, "mean_absolute_difference_in_changes_between_members_as_percent_of_their_mean_size": 5.6}}}]}